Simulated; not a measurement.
{"subject": "Diffusion of O as an interstitial, or on a site beside an interstitial N atom, along the (11-21) twin boundary of TaN (WC type)", "series": ["Interstitials diffusing along the (11-21) twin boundary of TaN (WC type), in which the moving element changes", "Diffusion of O as an interstitial, or on a site beside an interstitial N atom, along grain boundaries of TaN (WC type), in which the boundary changes"], "method": "Plane-wave PAW r²SCAN, at a cutoff of 540 eV, with no spin–orbit coupling, zero-point energy, tunnelling or entropy. The periodic cell has 176 sites and one defect, 8.2 Å from its images. Its size is fixed, as are the atoms at its second boundary, 14.7 Å away. The perfect crystal's cell has 128 sites, and meshes that are about as dense. A learned potential proposed the defect's forms and the hops between them, some of several atoms at once, within about 4.5 Å of the boundary. An optimiser of ours then relaxed on r²SCAN's forces the forms that might be lowest, and the forms and saddles of the lowest routes, aiming at 0.03 eV/Å, on 6 k-points and with a Gaussian smearing of 0.25 eV. Those runs had no spin. Hops in which atoms pass from site to site in a ring round the cell were left out. Each relaxed hop was traced from end to end, in steps that move no atom by more than about 1 Å, so a short one may have no points but its ends and its top. No frequencies were calculated. Each energy is a single point on 31 k-points, with a search for lower electronic states, extrapolated from a smearing of 0.15 eV. There the program solves a few k-points and interpolates to the rest, and the search's trials take a coarser mesh. The other methods are such single points on r²SCAN's deciding structures, on 31 k-points, scaled to their own volume of TaN: PBEsol (510 eV, lengths × 0.9954) and RPBE (510 eV, lengths × 1.0098). Lengths, charges and moments are r²SCAN's. A route is a chain of hops that carries O on without end, at least partly along the named direction, and its migration barrier is its highest point over that defect's lowest form. A guest and its vacancy or extra atom travel together, within about half the cell's width, so routes on which they part are left out. Of the host's atoms only N was sent from site to site, so forms and routes with antisites weren't sought, though any that turned up count. They could raise or lower the barrier. Each migration barrier counts from the lowest state in its own cell, so where the boundary binds the mover it can have a higher one than the crystal and still carry more.", "known_errors": "In random cases without a gap, a second search, twice as hard and on another potential, changed the easiest direction's value by 0.03 eV on average (2% of the mean value), and by over 0.1 eV in 4 of 32, and the other direction's by 0.02 eV on average (1% of the mean value), and by over 0.1 eV in 3 of 32. In tests, mostly of metals' grain boundaries, a new search in a cell of about twice the area changed the easiest direction's value by 0.15 eV on average (8% of the mean value), and by over 0.1 eV in 7 of 12, and the other direction's by 0.13 eV on average (6% of the mean value), and by over 0.1 eV in 3 of 11. One ordered boundary or interface at 0 K isn't a real one, which is more disordered and has many routes.", "lab_check": "Too few measurements could be compared to pass or fail our migration barriers in conducting compounds. The mean error of r²SCAN was 1.56 eV for 3 loosely measured activation energies of guests in films of TiN (205% of their size, with all of ours too high). Such measurements disagree widely, and a film may have open gaps between its grains.", "clean_boundary": {"method": "r²SCAN", "crystal": "WC type", "disorientation_deg": 78.97, "energy_J_m2": 2.446, "excess_volume_A": 0.28, "roomiest_hole_radius_A": 1.85, "roomiest_hole_radius_in_the_bulk_A": 1.84, "repeat_in_coincidence_cells": 1, "found_by": "A search of 649 trials on interatomic potentials, ranked by the learned PET-MAD, varied the grains' slide, the boundary's number of atoms and its repeat, at the crystal's composition. r²SCAN relaxed the lowest candidates, and this is the lowest of those that ended soundly, or the simplest that ties with it."}, "in_the_perfect_crystal": [{"defect": "O as an interstitial, or on a site beside an interstitial N atom", "searched": {"PET-MAD": {"starts": 83, "forms": 16, "paths": 301}, "r²SCAN": {"forms": 1, "paths": 1}}, "forms": [{"form": "A", "O": {"neighbours_A": {"Ta": [1.86, 1.86, 1.86], "N": [2.35, 2.35, 2.35, 2.35, 2.35, 2.35]}, "next_atom_beyond_those_A": 3.35, "Voronoi_volume_A3": 8.2, "from_the_nearest_N_site_A": 2.23, "Bader_charge_e": -1.19}, "over_the_lowest_form_eV": {"r²SCAN": 0.0}}], "main_hops": [{"hop": 1, "between_forms": ["A", "A"], "atoms_that_move_A": [["O", 2.88]], "O_at_the_top": {"neighbours_A": {"N": [2.04, 2.04, 2.04], "Ta": [2.22, 2.22, 2.22, 2.22, 2.22, 2.22]}, "next_atom_beyond_those_A": 3.32, "Voronoi_volume_A3": 8.0, "Bader_charge_e": -1.31}, "top_over_its_two_ends_eV": {"r²SCAN": [4.25, 4.25]}, "top_over_the_lowest_form_eV": {"r²SCAN": 4.25}}], "lowest_route_in_any_direction": {"hops_in_a_repeat": 1, "repeat_A": 2.88, "highest_hop": 1, "migration_barrier_eV": {"r²SCAN": 4.25, "PBEsol": 3.6, "RPBE": 3.76}}}], "at_the_boundary": [{"defect": "O as an interstitial, or on a site beside an interstitial N atom", "searched": {"PET-MAD": {"starts": 174, "forms": 74, "paths": 1880}, "r²SCAN": {"forms": 6, "paths": 4, "further_tops_looked_at": 6}}, "forms": [{"form": "A", "O": {"height_A": 0.69, "neighbours_A": {"Ta": [1.89, 1.9, 1.94]}, "next_atom_beyond_those_A": 2.25, "Voronoi_volume_A3": 9.9, "from_the_nearest_N_site_A": 1.92, "Bader_charge_e": -1.22}, "over_the_lowest_form_eV": {"r²SCAN": 0.0}}, {"form": "B", "O": {"height_A": 1.73, "neighbours_A": {"Ta": [2.02, 2.09, 2.14, 2.28], "N": [2.22]}, "next_atom_beyond_those_A": 2.63, "Voronoi_volume_A3": 11.3, "from_the_nearest_N_site_A": 0.41, "Bader_charge_e": -1.28}, "N_atom_farthest_off_a_site": {"height_A": 0.71, "neighbours_A": {"Ta": [1.86, 1.88, 1.92]}, "next_atom_beyond_those_A": 2.22, "Voronoi_volume_A3": 9.8, "from_the_nearest_N_site_A": 1.86}, "O_to_that_A": 2.22, "host_atoms_well_off_their_sites": 1, "over_the_lowest_form_eV": {"r²SCAN": 0.74}}, {"form": "C", "O": {"height_A": 1.84, "neighbours_A": {"Ta": [1.91, 1.94, 1.95]}, "next_atom_beyond_those_A": 2.34, "Voronoi_volume_A3": 9.8, "from_the_nearest_N_site_A": 1.97, "Bader_charge_e": -1.22, "moment_muB": 0.02}, "host_atoms_well_off_their_sites": 1, "over_the_lowest_form_eV": {"r²SCAN": 2.07}}], "main_hops": [{"hop": 1, "between_forms": ["B", "C"], "atoms_that_move_A": [["O", 2.23]], "O_at_the_top": {"height_A": 1.69, "neighbours_A": {"Ta": [1.93, 2.03, 2.22], "N": [2.22, 2.25, 2.34]}, "next_atom_beyond_those_A": 2.56, "Voronoi_volume_A3": 10.5, "Bader_charge_e": -1.26}, "top_over_its_two_ends_eV": {"r²SCAN": [2.36, 1.03]}, "top_over_the_lowest_form_eV": {"r²SCAN": 3.1}}], "lowest_route_along_[1-100]": {"hops_in_a_repeat": 4, "repeat_A": {"[1-100]": 2.54, "[11-2-6]": 3.24}, "highest_hop": 1, "migration_barrier_eV": {"r²SCAN": 3.1, "PBEsol": 2.96, "RPBE": 2.81}}, "lowest_route_along_[11-2-6]": {"hops_in_a_repeat": 4, "repeat_A": {"[1-100]": 2.54, "[11-2-6]": 3.24}, "highest_hop": 1, "migration_barrier_eV": {"r²SCAN": 3.1, "PBEsol": 2.96, "RPBE": 2.81}}}], "result": {"in the perfect crystal": {"migration_barrier_eV": {"r²SCAN": 4.25, "PBEsol": 3.6, "RPBE": 3.76}}, "along [1-100]": {"migration_barrier_eV": {"r²SCAN": 3.1, "PBEsol": 2.96, "RPBE": 2.81}}, "along [11-2-6]": {"migration_barrier_eV": {"r²SCAN": 3.1, "PBEsol": 2.96, "RPBE": 2.81}}, "segregation_energy_eV_negative_if_bound": {"r²SCAN": -1.24, "PBEsol": -1.36, "RPBE": -1.34}, "easiest_top_over_the_lowest_state_in_the_perfect_crystal_eV": {"r²SCAN": 1.86, "PBEsol": 1.6, "RPBE": 1.47}, "easiest_direction_less_the_perfect_crystal_eV": {"r²SCAN": -1.15, "PBEsol": -0.64, "RPBE": -0.95}, "agreement": "The methods agree on the sign. In r²SCAN, PBEsol and RPBE the migration barrier is lower along the boundary. They span 0.51 eV, or 44% of the largest.", "with_the_segregation_energy_counted": {"about": "That difference plus the segregation energy is the change in the activation energy of the flux that this defect carries, while it's dilute and in equilibrium with the perfect crystal. A strongly bound one soon fills its sites, and then gains less. Another defect may carry more.", "easiest_direction_less_the_perfect_crystal_eV": {"r²SCAN": -2.39, "PBEsol": -2.0, "RPBE": -2.29}, "agreement": "The methods agree on the sign. In r²SCAN, PBEsol and RPBE that flux has a lower activation energy along the boundary. They span 0.39 eV, or 16% of the largest."}, "log10_rates": {"about": "The common logarithm of (kT/h) exp(−E/kT), per second, with that migration barrier as E. The prefactor is assumed, and entropies and correlation are left out, so it may be off by a few powers of ten. It's for a defect that is already there.", "at_100_C": {"easiest direction": {"r²SCAN": -29.0, "PBEsol": -27.1, "RPBE": -25.1, "spread": 3.9}, "perfect crystal": {"r²SCAN": -44.5, "PBEsol": -35.7, "RPBE": -37.9, "spread": 8.8}}, "at_400_C": {"easiest direction": {"r²SCAN": -10.1, "PBEsol": -9.0, "RPBE": -7.9, "spread": 2.2}, "perfect crystal": {"r²SCAN": -18.7, "PBEsol": -13.8, "RPBE": -15.0, "spread": 4.9}}}}, "structures": {"of": "O as an interstitial, or on a site beside an interstitial N atom, at the boundary, relaxed in r²SCAN", "cell_A": [[5.0862, 6.4738, 0.0], [-5.0862, 6.4738, 0.0], [0.0, 0.0, 29.3503]], "boundary_at_z_A": 14.68, "symbols": "Ta Ta Ta Ta Ta Ta Ta Ta N N N N N N N N N N N N Ta Ta Ta Ta Ta Ta Ta Ta Ta Ta Ta Ta Ta Ta Ta Ta Ta Ta Ta Ta Ta Ta Ta Ta Ta Ta Ta Ta Ta Ta Ta Ta Ta Ta Ta Ta Ta Ta Ta Ta Ta Ta Ta Ta Ta Ta Ta Ta Ta Ta Ta Ta Ta Ta Ta Ta Ta Ta Ta Ta Ta Ta Ta Ta Ta Ta Ta Ta Ta Ta Ta Ta Ta Ta Ta Ta Ta Ta Ta Ta N N N N N N N N N N N N N N N N N N N N N N N N N N N N N N N N N N N N N N N N N N N N N N N N N N N N N N N N N N N N N N N N N N N N N N N N N N N N O", "lowest_form_A": [[1.46, 3.14, 0.83], [-1.46, 3.14, 28.52], [-1.08, 6.38, 0.83], [-4.0, 6.38, 28.52], [4.0, 6.38, 0.83], [1.08, 6.38, 28.52], [1.46, 9.62, 0.83], [-1.46, 9.62, 28.52], [0.0, 4.42, 0.0], [-0.19, 1.8, 1.52], [0.19, 1.8, 27.83], [-2.54, 7.65, 0.0], [-2.73, 5.04, 1.52], [-2.36, 5.04, 27.83], [2.54, 7.65, 0.0], [2.36, 5.04, 1.52], [2.73, 5.04, 27.83], [-0.0, 10.89, 0.0], [-0.19, 8.28, 1.52], [0.19, 8.28, 27.83], [-1.03, 3.8, 2.07], [1.52, 4.47, 3.4], [-1.03, 5.13, 4.7], [-1.03, 2.56, 6.0], [1.51, 3.22, 7.3], [-1.03, 3.88, 8.62], [-1.04, 1.3, 9.9], [1.49, 1.97, 11.18], [-1.03, 2.6, 12.53], [1.45, 3.25, 13.8], [-1.43, 3.36, 15.51], [1.04, 2.69, 16.76], [-1.5, 2.02, 18.13], [1.04, 1.36, 19.43], [1.03, 3.92, 20.74], [-1.51, 3.25, 22.05], [1.03, 2.58, 23.35], [1.03, 5.15, 24.65], [-1.52, 4.49, 25.95], [1.03, 3.8, 27.28], [-3.58, 7.03, 2.07], [-1.02, 7.71, 3.4], [-3.57, 8.37, 4.7], [-3.57, 5.79, 6.0], [-1.03, 6.46, 7.3], [-3.58, 7.12, 8.6], [-3.56, 4.56, 9.93], [-1.01, 5.21, 11.27], [-3.56, 5.89, 12.6], [-1.39, 7.11, 14.26], [-4.07, 6.53, 15.56], [-1.5, 5.92, 16.84], [-4.06, 5.26, 18.16], [-1.51, 4.59, 19.44], [-1.51, 7.16, 20.74], [-4.06, 6.49, 22.04], [-1.52, 5.82, 23.35], [-1.52, 8.39, 24.65], [-4.06, 7.72, 25.95], [-1.51, 7.04, 27.28], [1.51, 7.03, 2.07], [4.06, 7.71, 3.4], [1.52, 8.37, 4.7], [1.51, 5.8, 6.0], [4.06, 6.46, 7.3], [1.51, 7.12, 8.61], [1.51, 4.55, 9.9], [4.07, 5.21, 11.22], [1.48, 5.85, 12.5], [4.0, 6.5, 13.83], [1.1, 6.63, 15.68], [3.58, 5.94, 16.82], [1.03, 5.24, 18.15], [3.57, 4.59, 19.44], [3.58, 7.16, 20.74], [1.03, 6.49, 22.05], [3.57, 5.82, 23.35], [3.57, 8.39, 24.65], [1.02, 7.72, 25.95], [3.57, 7.04, 27.28], [-1.03, 10.27, 2.07], [1.52, 10.95, 3.4], [-1.03, 11.6, 4.7], [-1.03, 9.03, 6.0], [1.51, 9.7, 7.31], [-1.03, 10.36, 8.6], [-1.04, 7.79, 9.9], [1.49, 8.44, 11.22], [-1.06, 9.15, 12.48], [1.5, 9.74, 13.83], [-1.43, 9.9, 15.52], [1.06, 9.21, 16.84], [-1.51, 8.5, 18.11], [1.03, 7.83, 19.45], [1.03, 10.4, 20.75], [-1.51, 9.73, 22.04], [1.03, 9.06, 23.35], [1.03, 11.62, 24.65], [-1.52, 10.96, 25.95], [1.03, 10.28, 27.28], [-0.19, 5.75, 2.74], [-0.18, 3.18, 4.05], [-0.18, 0.6, 5.35], [-0.18, 4.51, 6.65], [-0.19, 1.93, 7.95], [-0.19, 5.83, 9.26], [-0.2, 3.25, 10.54], [-0.2, 0.67, 11.88], [-0.08, 4.34, 13.0], [0.0, 2.02, 14.69], [0.18, 4.71, 16.26], [0.19, 0.75, 17.47], [0.19, 3.3, 18.78], [0.18, 5.88, 20.1], [0.18, 1.97, 21.39], [0.18, 4.54, 22.7], [0.18, 0.63, 24.0], [0.18, 3.2, 25.3], [0.19, 5.76, 26.61], [-2.73, 8.99, 2.74], [-2.73, 6.42, 4.05], [-2.72, 3.84, 5.35], [-2.73, 7.74, 6.65], [-2.72, 5.17, 7.96], [-2.73, 9.08, 9.25], [-2.72, 6.49, 10.58], [-2.72, 3.95, 11.9], [-2.82, 7.92, 13.02], [-2.57, 5.35, 14.69], [-2.32, 7.88, 16.12], [-2.34, 3.98, 17.47], [-2.35, 6.55, 18.79], [-2.36, 9.11, 20.08], [-2.36, 5.21, 21.39], [-2.36, 7.77, 22.7], [-2.36, 3.86, 24.0], [-2.36, 6.43, 25.3], [-2.36, 9.0, 26.61], [2.36, 8.99, 2.74], [2.36, 6.42, 4.05], [2.36, 3.84, 5.35], [2.36, 7.74, 6.65], [2.36, 5.17, 7.95], [2.36, 9.08, 9.26], [2.35, 6.49, 10.56], [2.36, 3.94, 11.85], [2.35, 7.87, 13.12], [2.62, 5.28, 14.77], [2.73, 7.94, 16.27], [2.74, 3.96, 17.45], [2.73, 6.55, 18.8], [2.73, 9.12, 20.09], [2.73, 5.2, 21.39], [2.72, 7.77, 22.7], [2.72, 3.86, 24.0], [2.73, 6.43, 25.3], [2.73, 9.0, 26.61], [-0.19, 12.23, 2.74], [-0.18, 9.65, 4.05], [-0.18, 7.08, 5.35], [-0.18, 10.98, 6.65], [-0.18, 8.41, 7.95], [-0.18, 12.3, 9.26], [-0.17, 9.74, 10.54], [-0.21, 7.21, 11.77], [-0.18, 11.1, 13.12], [0.14, 8.64, 14.93], [0.18, 11.18, 16.28], [0.2, 7.22, 17.52], [0.18, 9.78, 18.8], [0.18, 12.36, 20.09], [0.18, 8.44, 21.4], [0.18, 11.01, 22.7], [0.18, 7.1, 24.0], [0.18, 9.67, 25.3], [0.19, 12.24, 26.61], [0.32, 6.33, 13.98]], "top_of_the_easiest_route_A": [[1.46, 3.14, 0.83], [-1.46, 3.14, 28.52], [-1.08, 6.38, 0.83], [-4.0, 6.38, 28.52], [4.0, 6.38, 0.83], [1.08, 6.38, 28.52], [1.46, 9.62, 0.83], [-1.46, 9.62, 28.52], [0.0, 4.42, 0.0], [-0.19, 1.8, 1.52], [0.19, 1.8, 27.83], [-2.54, 7.65, 0.0], [-2.73, 5.04, 1.52], [-2.36, 5.04, 27.83], [2.54, 7.65, 0.0], [2.36, 5.04, 1.52], [2.73, 5.04, 27.83], [0.0, 10.89, 0.0], [-0.19, 8.28, 1.52], [0.19, 8.28, 27.83], [-1.03, 3.8, 2.06], [1.51, 4.49, 3.39], [-1.04, 5.16, 4.69], [-1.04, 2.59, 5.99], [1.49, 3.26, 7.3], [-1.06, 3.93, 8.58], [-1.04, 1.38, 9.91], [1.47, 2.05, 11.27], [-1.12, 2.74, 12.58], [1.47, 3.48, 13.94], [-1.47, 3.27, 15.59], [1.07, 2.63, 16.82], [-1.48, 1.95, 18.16], [1.07, 1.3, 19.45], [1.06, 3.87, 20.76], [-1.49, 3.21, 22.06], [1.05, 2.55, 23.36], [1.04, 5.12, 24.66], [-1.51, 4.47, 25.96], [1.04, 3.79, 27.28], [-3.58, 7.04, 2.06], [-1.03, 7.73, 3.39], [-3.58, 8.39, 4.69], [-3.59, 5.83, 5.99], [-1.05, 6.5, 7.29], [-3.6, 7.18, 8.61], [-3.62, 4.59, 9.88], [-1.09, 5.27, 11.09], [-3.61, 5.9, 12.54], [-1.15, 6.65, 14.04], [-3.96, 6.53, 15.58], [-1.46, 5.86, 16.86], [-4.02, 5.18, 18.16], [-1.48, 4.53, 19.47], [-1.48, 7.11, 20.76], [-4.03, 6.44, 22.06], [-1.5, 5.78, 23.36], [-1.5, 8.36, 24.66], [-4.05, 7.71, 25.96], [-1.51, 7.03, 27.28], [1.51, 7.04, 2.06], [4.05, 7.73, 3.39], [1.5, 8.39, 4.69], [1.5, 5.83, 5.99], [4.04, 6.5, 7.29], [1.49, 7.17, 8.57], [1.48, 4.6, 9.9], [4.06, 5.27, 11.22], [1.56, 6.01, 12.39], [4.04, 6.56, 13.87], [1.18, 6.44, 15.63], [3.66, 5.86, 16.85], [1.07, 5.18, 18.18], [3.61, 4.53, 19.46], [3.6, 7.11, 20.76], [1.05, 6.44, 22.06], [3.59, 5.78, 23.36], [3.58, 8.36, 24.66], [1.03, 7.71, 25.96], [3.58, 7.03, 27.28], [-1.03, 10.28, 2.06], [1.51, 10.96, 3.39], [-1.04, 11.63, 4.69], [-1.05, 9.07, 5.99], [1.49, 9.74, 7.28], [-1.06, 10.41, 8.6], [-1.07, 7.85, 9.91], [1.46, 8.5, 11.18], [-1.08, 9.16, 12.57], [1.44, 9.79, 13.84], [-1.44, 9.76, 15.57], [1.07, 9.1, 16.81], [-1.47, 8.43, 18.14], [1.06, 7.77, 19.45], [1.06, 10.34, 20.76], [-1.49, 9.68, 22.06], [1.05, 9.02, 23.36], [1.04, 11.6, 24.66], [-1.51, 10.94, 25.96], [1.03, 10.27, 27.28], [-0.19, 5.76, 2.73], [-0.19, 3.2, 4.05], [-0.19, 0.63, 5.34], [-0.2, 4.54, 6.64], [-0.2, 1.98, 7.96], [-0.19, 5.9, 9.21], [-0.23, 3.35, 10.57], [-0.2, 0.75, 11.91], [0.59, 5.57, 13.97], [0.03, 2.11, 14.7], [0.21, 4.58, 16.35], [0.24, 0.68, 17.49], [0.22, 3.24, 18.82], [0.21, 5.82, 20.11], [0.21, 1.92, 21.41], [0.2, 4.5, 22.71], [0.2, 0.6, 24.01], [0.19, 3.17, 25.31], [0.19, 5.75, 26.62], [-2.74, 9.0, 2.73], [-2.74, 6.44, 4.05], [-2.74, 3.87, 5.34], [-2.75, 7.78, 6.65], [-2.75, 5.22, 7.94], [-2.76, 9.13, 9.27], [-2.76, 6.55, 10.55], [-2.88, 3.88, 11.78], [-2.75, 7.9, 13.13], [-2.47, 5.28, 14.98], [-2.31, 7.84, 16.22], [-2.32, 3.9, 17.51], [-2.32, 6.48, 18.81], [-2.33, 9.05, 20.11], [-2.34, 5.16, 21.41], [-2.34, 7.73, 22.71], [-2.35, 3.83, 24.01], [-2.35, 6.41, 25.3], [-2.35, 8.99, 26.62], [2.35, 9.0, 2.73], [2.35, 6.44, 4.04], [2.35, 3.87, 5.34], [2.35, 7.78, 6.64], [2.34, 5.21, 7.94], [2.33, 9.12, 9.23], [2.36, 6.58, 10.47], [2.32, 4.02, 11.93], [2.35, 7.92, 13.08], [2.84, 5.24, 15.0], [2.77, 7.85, 16.25], [2.79, 3.9, 17.51], [2.77, 6.48, 18.82], [2.76, 9.06, 20.11], [2.75, 5.16, 21.41], [2.74, 7.73, 22.71], [2.74, 3.83, 24.01], [2.74, 6.41, 25.3], [2.74, 8.99, 26.62], [-0.19, 12.24, 2.73], [-0.19, 9.67, 4.05], [-0.2, 7.11, 5.34], [-0.2, 11.02, 6.65], [-0.21, 8.45, 7.94], [-0.2, 12.37, 9.25], [-0.24, 9.78, 10.55], [-0.22, 7.25, 11.84], [-0.19, 11.18, 13.11], [0.04, 8.49, 14.69], [0.24, 11.09, 16.26], [0.24, 7.14, 17.5], [0.22, 9.71, 18.8], [0.22, 12.3, 20.11], [0.21, 8.39, 21.41], [0.2, 10.97, 22.71], [0.2, 7.07, 24.01], [0.19, 9.65, 25.3], [0.19, 12.22, 26.62], [-1.29, 4.92, 12.98]]}, "run_times": ["search for forms and paths on the learned potential PET-MAD (177 atoms): 7,048 s on 16 vCPUs (Intel Xeon).", "r²SCAN relaxations of forms, paths and saddles in the DFT code, in which at least one calculation stopped for want of memory, 13 runs: 414 to 896 s each on 8 vCPUs (AMD EPYC, Intel Xeon).", "r²SCAN relaxations of forms, paths and saddles in the DFT code, 13 runs (177 atoms): 337 to 4,594 s each on 16 vCPUs (AMD EPYC, Intel Xeon).", "search for forms and paths on the learned potential PET-MAD, 10 runs (129 to 177 atoms): 4 to 3,038 s each on 8 vCPUs (AMD EPYC, Intel Xeon).", "r²SCAN single point, with a search for lower electronic states, in the DFT code, 6 runs (129 to 177 atoms): 39 to 128 s each on one H100.", "PBEsol stresses of the perfect crystal, for its lattice, in the DFT code (2 atoms): 7 s on 16 vCPUs (AMD EPYC).", "PBEsol single point, with a search for lower electronic states, in the DFT code, 4 runs (129 to 177 atoms): 30 to 38 s each on one H100.", "RPBE stresses of the perfect crystal, for its lattice, in the DFT code (2 atoms): 10 s on 16 vCPUs (AMD EPYC).", "RPBE single point, with a search for lower electronic states, in the DFT code, 4 runs (129 to 177 atoms): 24 to 46 s each on one H100.", "r²SCAN single point, with a search for lower electronic states, in the DFT code, 2 runs (128 to 176 atoms): 1,251 to 2,145 s each on 16 vCPUs (AMD EPYC, Intel Xeon).", "PBEsol single point, with a search for lower electronic states, in the DFT code, 2 runs (128 to 176 atoms): 1,256 to 1,589 s each on 16 vCPUs (Intel Xeon).", "RPBE single point, with a search for lower electronic states, in the DFT code, 2 runs (128 to 176 atoms): 928 to 1,427 s each on 16 vCPUs (AMD EPYC, Intel Xeon).", "r²SCAN relaxations of forms, paths and saddles in the DFT code, 2 runs (129 atoms): 661 to 1,578 s each on 8 vCPUs (AMD EPYC, Intel Xeon)."]}